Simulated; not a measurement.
{"material": "Fd-3m Bi₂Ru₂O₇(111) on P6₃/mmc BN(0001)", "family": "metals on semiconductors and insulators", "design": {"substrate": "BN", "film": "Bi2Ru2O7", "fit": 1}, "method": "One abrupt interface between two stoichiometric slabs in vacuum, at 0 K, with the film strained to the substrate. Indices are on the axes of each space group's standard setting. Each crystal was relaxed beforehand in r²SCAN+rVV10 in VASP. The learned potential PET-MAD ranked its faces and endings, and with D3 chose the arrangement, and but for magnetic metals and some other magnets set the film's thinning and inner displacements and each slab's far face, which DFT holds as they are. r²SCAN+rVV10 in our DFT code (PAW, 480 eV, dipole correction) relaxed up to 6 Å on each side of the interface, and the same atoms of each slab alone, for up to three pairs of endings. The values are those of the pair with the highest work of separation less the cost of its two cuts, which is the potential's less what the bare slabs gain in DFT. Band edges are those of the unstrained bulk crystals in HSE06, plus any spin–orbit shift from r²SCAN in VASP, lined up by the atoms' potentials in each slab's middle, and followed to the interface along any field there.", "check_against_measurements": {"summary": "The barriers were compared with published measurements on 249 pairs, whatever face was measured and with a pair's two barriers related by its measured gap, and were 0.45 eV off for electrons and 0.53 for holes (root mean square), with the largest misses on wide gaps. Their differences between two substrates under one metal beat predicting none, though for electrons only narrowly without the gaps of over 5 eV, but those between two metals on one substrate didn't: they were 0.44 eV off against 0.38, though 70% of those measured at 0.2 eV or more had the right sign. The works were compared with those of 62 pairs, mostly from liquid drops on ceramics or glass and then raised by 28% (the median by which the solid metals' calculated surface energies exceed their liquids' measured surface tensions), and were 0.76 J/m² too high on average, most of all on nitrides, SiC and diamond, and their differences were worse than predicting none (1.04 against 0.54 J/m²). The dipole is unchecked. Where two metals' barriers were calculated to differ by 0.65 eV or more, the measured difference was typically a third of that, so a ranking of metals is the calculation's, and may not hold in real contacts. The 25 electron barriers that were calculated at 0.6 eV or less, with 1.5 eV or more for holes, were 0.5 eV too low on average. About a fifth of the library was added after this comparison: most of its magnets, ordered alloys and semimetals, every crystal of over 24 atoms, and those with Pr, Nd or a noble gas. Eleven electron barriers with those metals, seven of them Cr's, were then 0.77 eV off, or 0.43 without Cr on BN, which was 2.2 eV too low. Three more were stopped unfinished.", "properties": {"electron barrier": {"bar": "missed, with an error in a change of substrate of 0.63 eV, against a bar of 0.40 and 1.31 for predicting no change", "least_change_taken_as_resolved": "0.65 eV"}, "hole barrier": {"bar": "missed, with an error in a change of substrate of 0.80 eV, against a bar of 0.40 and 1.71 for predicting no change", "least_change_taken_as_resolved": "0.8 eV"}}, "failed": {"a barrier's change between two metals on one substrate": "an error of 0.44 eV, against a bar of 0.40 and 0.38 for predicting no change", "work of separation": "an error in a change of 1.04 J/m², against a bar of 0.45 and 0.54 for predicting no change"}}, "known_limit": "Against measurements of liquid metals on crystals with a gap, this method's works of separation did worse than predicting no change. They are those of ideal, clean faces, and can be many times the measured ones, above all on diamond, SiC and nitrides.", "warnings": ["Nothing tests how far the two crystals would react in time, or whether this interface could be grown. Other faces, endings or oxygen contents can give very different values."], "caution": "Some of these results are doubtful; see the notes after them.", "substrate": {"formula": "BN", "space_group": "P6_3/mmc", "lattice_lengths_A": [2.502, 2.502, 6.471], "face": "(0001)", "cells_in_the_ending": 1, "outer_planes_before_relaxing": "BN, BN at 3.2 Å", "on_the_relaxed_bare_face": "each element's outermost atom lies at a depth of 0.0 Å for B and 0.0 Å for N", "hse06_gap_eV": 5.52, "r2scan_rvv10_gap_without_spin_orbit_coupling_eV": 4.72, "spin_orbit_coupling_included": false, "bare_ionisation_energy_eV": 6.59, "bare_electron_affinity_eV": 1.07}, "film": {"formula": "Bi2Ru2O7", "space_group": "Fd-3m", "lattice_lengths_A": [10.266, 10.266, 10.266], "face": "(111)", "cells_in_the_ending": 1, "outer_planes_before_relaxing": "O₃, BiRu₃ at 0.5 Å, O₃ at 0.9 Å, O₄ at 2.5 Å", "on_the_relaxed_bare_face": "each element's outermost atom lies at a depth of 0.0 Å for O, 0.1 Å for Bi and 0.4 Å for Ru", "note": "The lattice lengths are the unstrained crystal's, and the bare levels the strained film's.", "bare_work_function_eV": 3.73}, "fit": "1 cell of Bi₂Ru₂O₇(111) on 9 of BN(0001), with [1-10] along [11-20], in 48.8 Å² and 152 atoms; the film is strained by +3.4% and +3.4% in the plane and −1.8% along its normal", "values": {"electron_barrier_eV": 2.27, "hole_barrier_eV": 3.25, "work_of_separation_J_per_m2": 0.45, "shortest_distance_across_A": 2.93, "interface_dipole_eV": 0.4}, "standard_errors": {}, "definitions": {"electron_barrier_eV": "The substrate's conduction edge less the Fermi level.", "hole_barrier_eV": "The Fermi level less the substrate's valence edge.", "work_of_separation_J_per_m2": "The energy to part the interface into two relaxed slabs, with the film still strained.", "shortest_distance_across_A": "The shortest distance between an atom of the substrate and one of the film.", "interface_dipole_eV": "How far joining raises the film's levels against the substrate's, from where a common vacuum level puts them."}, "search": ["the learned potential PET-MAD, with D3's dispersion, relaxed 32 placings of 2 pairs of endings, and has a work of separation of 0.45 J/m² for this one", "BN ends, before relaxing and in one cell of its face, in BN, BN at 3.2 Å", "Bi₂Ru₂O₇ ends, before relaxing and in one cell of its face, in O₃, BiRu₃ at 0.5 Å, O₃ at 0.9 Å, O₄ at 2.5 Å"], "other_endings": ["in the same DFT with Bi₂Ru₂O₇ ending in O₄, Bi₃Ru at 1.0 Å, O₄ at 2.0 Å, which ranks 0.15 J/m² behind: electron barrier 4.54 eV, hole barrier 0.98 eV, dipole −0.11 eV and work of separation 0.33 J/m², with a bare work function of 5.50 eV for Bi₂Ru₂O₇ and O–B nearest across (its joined cell's furthest atom, of B, moved 0.49 Å; less sure, for a slab that may have changed form)"], "bonding": "shortest distance across 2.93 Å (O–N, the film's atom first); contacts within 1.17 times their covalent radii and 0.7 Å of both atoms' shortest: none", "structure": {"cell_A": [[7.507, 0.0, 0.0], [-3.753, 6.501, 0.0], [0.0, 0.0, 43.2]], "symbols": "B N B N B N B N B N B N B N B N B N B N B N B N B N B N B N B N B N B N B N B N B N B N B N B N B N B N B N B N B N B N B N B N B N B N B N B N B N B N B N B N B N B N B N B N B N B N B N B N B N B N B N B N B N B N O O O O Bi Bi Bi Ru O O O O O O O Bi Ru Ru Ru O O O O O O O Bi Bi Bi Ru O O O O O O O Bi Ru Ru Ru O O O", "substrate_atoms": 108, "positions_from_the_learned_potential_A": [[0.02, 1.44, 6.79], [1.27, 0.72, 6.79], [1.24, 0.71, 10.11], [-0.01, 1.44, 10.11], [0.0, 1.44, 13.48], [1.25, 0.72, 13.48], [1.25, 0.72, 16.72], [0.0, 1.44, 16.72], [0.01, 1.47, 20.07], [1.26, 0.75, 20.07], [1.27, 0.78, 23.38], [0.02, 1.51, 23.41], [-1.23, 3.61, 6.79], [0.02, 2.89, 6.79], [-0.01, 2.88, 10.11], [-1.26, 3.6, 10.11], [-1.25, 3.61, 13.48], [0.0, 2.89, 13.48], [0.0, 2.89, 16.72], [-1.25, 3.61, 16.72], [-1.24, 3.64, 20.07], [0.01, 2.92, 20.07], [0.01, 2.96, 23.39], [-1.24, 3.68, 23.34], [-2.49, 5.78, 6.79], [-1.23, 5.06, 6.79], [-1.26, 5.05, 10.11], [-2.51, 5.77, 10.11], [-2.5, 5.78, 13.48], [-1.25, 5.06, 13.48], [-1.25, 5.06, 16.72], [-2.5, 5.78, 16.72], [-2.49, 5.81, 20.07], [-1.24, 5.09, 20.07], [-1.24, 5.12, 23.4], [-2.48, 5.84, 23.31], [2.52, 1.44, 6.79], [3.77, 0.72, 6.79], [3.74, 0.71, 10.11], [2.49, 1.44, 10.11], [2.5, 1.44, 13.48], [3.75, 0.72, 13.48], [3.75, 0.72, 16.72], [2.5, 1.44, 16.72], [2.52, 1.47, 20.07], [3.77, 0.75, 20.08], [3.77, 0.79, 23.51], [2.52, 1.51, 23.41], [1.27, 3.61, 6.79], [2.52, 2.89, 6.79], [2.49, 2.88, 10.11], [1.24, 3.6, 10.11], [1.25, 3.61, 13.48], [2.5, 2.89, 13.48], [2.5, 2.89, 16.72], [1.25, 3.61, 16.72], [1.26, 3.64, 20.07], [2.51, 2.92, 20.07], [2.53, 2.96, 23.35], [1.27, 3.68, 23.41], [0.02, 5.78, 6.79], [1.27, 5.06, 6.79], [1.24, 5.05, 10.11], [-0.01, 5.77, 10.11], [0.0, 5.78, 13.48], [1.25, 5.06, 13.48], [1.25, 5.06, 16.72], [0.0, 5.78, 16.72], [0.01, 5.81, 20.08], [1.26, 5.09, 20.08], [1.27, 5.12, 23.49], [0.01, 5.84, 23.56], [5.02, 1.44, 6.79], [6.27, 0.72, 6.79], [6.25, 0.71, 10.11], [4.99, 1.44, 10.11], [5.0, 1.44, 13.48], [6.26, 0.72, 13.48], [6.26, 0.72, 16.72], [5.0, 1.44, 16.72], [5.02, 1.47, 20.07], [6.27, 0.75, 20.08], [6.28, 0.79, 23.48], [5.03, 1.52, 23.53], [3.77, 3.61, 6.79], [5.02, 2.89, 6.79], [5.0, 2.88, 10.11], [3.74, 3.6, 10.11], [3.75, 3.61, 13.48], [5.0, 2.89, 13.48], [5.0, 2.89, 16.72], [3.75, 3.61, 16.72], [3.77, 3.64, 20.07], [5.02, 2.92, 20.07], [5.02, 2.96, 23.39], [3.77, 3.68, 23.3], [2.52, 5.78, 6.79], [3.77, 5.06, 6.79], [3.74, 5.05, 10.11], [2.49, 5.77, 10.11], [2.5, 5.78, 13.48], [3.75, 5.06, 13.48], [3.75, 5.06, 16.72], [2.5, 5.78, 16.72], [2.52, 5.81, 20.07], [3.77, 5.09, 20.07], [3.78, 5.12, 23.34], [2.52, 5.84, 23.45], [0.16, 1.27, 36.28], [3.0, 1.32, 36.25], [1.51, 3.8, 36.41], [-2.42, 4.67, 36.09], [-0.54, 5.66, 35.32], [4.82, 2.39, 35.53], [3.58, 5.89, 35.28], [1.5, 2.35, 35.43], [5.04, 0.37, 34.67], [3.09, 3.03, 34.32], [0.26, 2.97, 34.19], [1.6, 0.39, 34.31], [4.02, 5.13, 32.78], [-0.6, 5.23, 32.94], [5.37, 2.61, 32.86], [5.15, 0.34, 32.48], [3.49, 3.33, 32.38], [-2.15, 6.42, 32.36], [-0.18, 3.24, 32.41], [3.17, 1.28, 31.97], [0.14, 1.3, 31.88], [1.64, 3.84, 31.86], [3.88, 3.46, 30.44], [-0.56, 3.56, 30.5], [-2.2, 6.08, 30.45], [5.38, 0.09, 30.08], [-0.11, 0.97, 29.62], [1.48, 4.35, 29.65], [3.61, 1.27, 29.31], [-2.12, 4.36, 29.45], [1.58, 2.29, 28.47], [-0.56, 5.23, 28.54], [3.88, 5.29, 28.52], [5.37, 2.56, 28.53], [3.91, 0.88, 27.03], [6.75, 0.8, 26.63], [1.64, 4.78, 26.74], [1.56, 2.64, 26.4], [-0.33, 5.45, 26.66], [5.41, 2.19, 26.65], [3.63, 5.45, 26.62], [-0.56, 3.49, 26.3], [3.96, 3.51, 26.34], [-2.09, 5.9, 26.25]], "relaxed_positions_A": [[0.02, 1.44, 6.79], [1.27, 0.72, 6.79], [1.24, 0.71, 10.11], [-0.01, 1.44, 10.11], [0.0, 1.44, 13.48], [1.25, 0.72, 13.48], [1.25, 0.72, 16.72], [0.0, 1.44, 16.72], [0.05, 1.44, 20.0], [1.3, 0.72, 20.0], [1.36, 0.72, 23.23], [0.1, 1.45, 23.28], [-1.23, 3.61, 6.79], [0.02, 2.89, 6.79], [-0.01, 2.88, 10.11], [-1.26, 3.6, 10.11], [-1.25, 3.61, 13.48], [0.0, 2.89, 13.48], [0.0, 2.89, 16.72], [-1.25, 3.61, 16.72], [-1.2, 3.61, 20.0], [0.05, 2.89, 20.0], [0.1, 2.9, 23.24], [-1.15, 3.61, 23.16], [-2.49, 5.78, 6.79], [-1.23, 5.06, 6.79], [-1.26, 5.05, 10.11], [-2.51, 5.77, 10.11], [-2.5, 5.78, 13.48], [-1.25, 5.06, 13.48], [-1.25, 5.06, 16.72], [-2.5, 5.78, 16.72], [-2.45, 5.78, 20.0], [-1.2, 5.06, 20.0], [-1.16, 5.05, 23.25], [-2.4, 5.78, 23.16], [2.52, 1.44, 6.79], [3.77, 0.72, 6.79], [3.74, 0.71, 10.11], [2.49, 1.44, 10.11], [2.5, 1.44, 13.48], [3.75, 0.72, 13.48], [3.75, 0.72, 16.72], [2.5, 1.44, 16.72], [2.55, 1.44, 20.0], [3.81, 0.72, 20.01], [3.85, 0.72, 23.38], [2.61, 1.45, 23.27], [1.27, 3.61, 6.79], [2.52, 2.89, 6.79], [2.49, 2.88, 10.11], [1.24, 3.6, 10.11], [1.25, 3.61, 13.48], [2.5, 2.89, 13.48], [2.5, 2.89, 16.72], [1.25, 3.61, 16.72], [1.3, 3.61, 20.0], [2.55, 2.89, 20.0], [2.61, 2.9, 23.22], [1.35, 3.61, 23.27], [0.02, 5.78, 6.79], [1.27, 5.06, 6.79], [1.24, 5.05, 10.11], [-0.01, 5.77, 10.11], [0.0, 5.78, 13.48], [1.25, 5.06, 13.48], [1.25, 5.06, 16.72], [0.0, 5.78, 16.72], [0.05, 5.78, 20.0], [1.3, 5.06, 20.01], [1.35, 5.05, 23.38], [0.09, 5.77, 23.43], [5.02, 1.44, 6.79], [6.27, 0.72, 6.79], [6.25, 0.71, 10.11], [4.99, 1.44, 10.11], [5.0, 1.44, 13.48], [6.26, 0.72, 13.48], [6.26, 0.72, 16.72], [5.0, 1.44, 16.72], [5.06, 1.45, 20.0], [6.31, 0.72, 20.01], [6.36, 0.72, 23.37], [5.11, 1.45, 23.39], [3.77, 3.61, 6.79], [5.02, 2.89, 6.79], [5.0, 2.88, 10.11], [3.74, 3.6, 10.11], [3.75, 3.61, 13.48], [5.0, 2.89, 13.48], [5.0, 2.89, 16.72], [3.75, 3.61, 16.72], [3.8, 3.61, 20.0], [5.05, 2.89, 20.0], [5.11, 2.9, 23.22], [3.86, 3.61, 23.14], [2.52, 5.78, 6.79], [3.77, 5.06, 6.79], [3.74, 5.05, 10.11], [2.49, 5.77, 10.11], [2.5, 5.78, 13.48], [3.75, 5.06, 13.48], [3.75, 5.06, 16.72], [2.5, 5.78, 16.72], [2.55, 5.78, 20.01], [3.8, 5.06, 20.0], [3.86, 5.05, 23.21], [2.61, 5.78, 23.38], [0.08, 1.29, 36.05], [2.91, 1.35, 36.02], [1.43, 3.82, 36.18], [-2.5, 4.7, 35.86], [-0.62, 5.68, 35.09], [4.74, 2.41, 35.3], [3.5, 5.91, 35.05], [1.42, 2.37, 35.2], [4.95, 0.39, 34.44], [3.01, 3.05, 34.09], [0.18, 2.99, 33.96], [1.52, 0.41, 34.07], [3.94, 5.15, 32.55], [-0.68, 5.25, 32.71], [5.28, 2.63, 32.63], [5.06, 0.37, 32.25], [3.41, 3.35, 32.15], [-2.23, 6.44, 32.13], [-0.26, 3.27, 32.18], [3.09, 1.3, 31.74], [0.06, 1.32, 31.65], [1.56, 3.86, 31.63], [3.73, 3.58, 30.23], [-0.72, 3.45, 30.28], [-2.23, 6.12, 30.21], [5.29, 0.05, 29.85], [-0.32, 1.22, 29.43], [1.7, 4.36, 29.34], [3.41, 1.02, 29.09], [-2.22, 4.38, 29.24], [1.51, 2.22, 28.3], [-0.65, 5.27, 28.31], [3.75, 5.21, 28.28], [5.27, 2.6, 28.32], [3.84, 0.89, 26.83], [6.82, 0.91, 26.58], [1.56, 4.88, 26.61], [1.18, 2.06, 26.23], [-0.33, 5.43, 26.46], [5.27, 2.28, 26.46], [3.48, 5.38, 26.42], [-0.67, 3.46, 26.1], [4.01, 3.61, 26.07], [-2.18, 6.09, 26.13]], "largest_force_eV_per_A": 0.079}, "notes_on_the_results": {"warnings": ["In the joined cell, through much of the slab of Bi₂Ru₂O₇, some distances between neighbours have changed by about 0.5 Å beyond any strain, so it may no longer have the structure that is named."]}, "run_times": ["structure search with the learned potential PET-MAD and D3 (152 atoms): 744 s on 16 vCPUs (AMD EPYC).", "r²SCAN+rVV10 potentials and edges of a bulk crystal in our DFT code (4 atoms): 3 s on 16 vCPUs (AMD EPYC).", "HSE06 band edges of a bulk crystal in our DFT code (4 atoms): 4 s on 16 vCPUs (AMD EPYC).", "r²SCAN+rVV10 relaxation of a slab in our DFT code, 5 runs (44 to 152 atoms): 42 to 1,669 s each on 16 vCPUs (AMD EPYC, Intel Xeon).", "r²SCAN+rVV10 single point of a slab in our DFT code, 5 runs (44 to 152 atoms): 38 to 321 s each on 16 vCPUs (AMD EPYC, Intel Xeon)."]}